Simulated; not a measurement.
{"material": "amorphous Si₆₅Sr₁₈Mg₁₇ oxynitride with 10% N", "family": "silicate, aluminate and oxynitride glasses", "design": {"Al": 0, "Mg": 17, "Sr": 18, "La": 0, "Y": 0, "Sc": 0, "Ta": 0, "Ti": 0, "nitrogen": 10}, "nominal_atomic_percent": {"Si": 25.28, "Sr": 7.0, "Mg": 6.61, "O": 55.0, "N": 6.11}, "method": "One small cell of this glass, which a learned potential quenched from the melt. r²SCAN in the DFT code relaxed the atoms without spin, in a cell whose volume the potential had set, and HSE06 was run on the result. A gap lies between a cell's highest filled and lowest empty levels at Γ, so tail and defect states count. The formation energy is from the elements' crystals and O₂ and N₂ molecules, with no correction. The quench is many orders of magnitude faster than any real melt's, and the glass has no hydrogen or pores, so a deposited film may be denser or lighter. This composition may crystallise, unmix or lose nitrogen when it is really melted.", "check_against_measurements": "None of these values has been checked against measurements.", "atoms_in_the_cell": {"Mg": 5, "N": 6, "O": 43, "Si": 21, "Sr": 5}, "shows_crystalline_order": false, "formation_energy_ev_per_atom": -2.715, "r2scan_gap_ev": 3.232, "hse06_gap_ev": 4.113, "relaxation": {"converged": true, "steps": 8, "energy_change_ev": -0.173, "largest_force_left_ev_per_angstrom": 0.038}, "structure_from_the_learned_potential": {"cubic_cell_side_angstrom": 10.338, "positions_angstrom": {"Mg": [[1.477, 8.924, 2.881], [5.585, 7.331, 8.514], [6.779, 2.108, 8.671], [6.323, 2.218, 5.583], [2.727, 4.056, 1.207]], "N": [[8.097, 8.653, 3.538], [0.003, 7.885, 1.917], [10.016, 0.132, 5.863], [1.989, 1.324, 4.804], [5.604, 3.772, 8.609], [5.391, 8.433, 4.386]], "O": [[4.798, 10.095, 2.358], [7.482, 9.522, 6.123], [10.123, 6.936, 9.597], [0.828, 9.36, 9.171], [8.143, 3.821, 9.094], [4.492, 2.094, 5.204], [7.468, 1.572, 3.986], [10.304, 0.8, 3.074], [7.484, 3.857, 5.168], [2.069, 0.197, 1.773], [5.075, 0.827, 8.12], [4.167, 6.027, 8.834], [2.814, 3.951, 4.407], [10.0, 0.69, 0.496], [3.615, 2.14, 2.609], [0.704, 1.661, 8.604], [4.244, 5.226, 1.615], [3.165, 8.11, 2.747], [4.706, 5.648, 5.099], [9.145, 6.12, 3.743], [6.6, 0.734, 10.188], [2.03, 8.88, 6.225], [1.171, 2.716, 1.39], [1.354, 5.635, 0.863], [9.832, 2.644, 4.891], [8.939, 10.303, 8.356], [2.025, 7.331, 8.257], [3.962, 0.832, 0.162], [7.081, 6.13, 8.166], [4.996, 8.863, 9.552], [4.373, 7.659, 6.749], [7.659, 1.643, 6.918], [2.316, 6.225, 5.862], [9.087, 5.57, 1.171], [6.483, 5.591, 0.21], [2.901, 3.766, 9.542], [10.091, 7.945, 7.086], [6.894, 7.114, 5.693], [5.486, 7.514, 1.763], [8.691, 3.618, 2.777], [0.311, 8.216, 4.452], [6.8, 5.453, 2.72], [3.422, 4.156, 7.016]], "Si": [[4.708, 8.5, 2.845], [0.726, 1.226, 1.666], [0.032, 6.571, 0.894], [3.312, 4.93, 5.59], [2.727, 7.501, 6.79], [6.837, 4.82, 9.116], [0.408, 8.936, 5.908], [5.269, 7.111, 5.441], [8.391, 5.193, 2.592], [5.207, 0.135, 9.571], [4.057, 4.427, 8.604], [10.274, 0.406, 9.197], [3.656, 0.758, 1.728], [9.451, 7.731, 3.342], [3.218, 2.321, 4.268], [0.513, 7.908, 8.558], [0.352, 1.269, 4.686], [7.096, 8.588, 4.833], [8.502, 0.291, 6.778], [8.353, 2.897, 4.217], [5.698, 5.859, 1.585]], "Sr": [[7.709, 0.284, 1.969], [0.176, 3.783, 9.744], [8.564, 5.52, 6.432], [2.933, 1.565, 7.358], [3.189, 7.24, 0.317]]}}, "structure_relaxed_by_dft": {"cubic_cell_side_angstrom": 10.338, "positions_angstrom": {"Mg": [[1.479, 8.905, 2.893], [5.576, 7.367, 8.545], [6.751, 2.121, 8.661], [6.311, 2.126, 5.561], [2.755, 4.062, 1.162]], "N": [[8.115, 8.651, 3.582], [10.331, 7.874, 1.918], [10.003, 0.132, 5.842], [1.958, 1.342, 4.777], [5.597, 3.782, 8.723], [5.402, 8.465, 4.402]], "O": [[4.763, 10.055, 2.334], [7.468, 9.54, 6.16], [10.089, 6.963, 9.598], [0.856, 9.365, 9.189], [8.198, 3.946, 9.005], [4.468, 2.041, 5.234], [7.464, 1.512, 3.968], [10.279, 0.79, 3.05], [7.422, 3.804, 5.14], [2.079, 0.185, 1.77], [5.107, 0.841, 8.11], [4.163, 6.054, 8.88], [2.837, 3.929, 4.422], [10.028, 0.716, 0.479], [3.648, 2.121, 2.625], [0.742, 1.647, 8.574], [4.266, 5.23, 1.568], [3.149, 8.059, 2.824], [4.71, 5.667, 5.078], [9.145, 6.098, 3.735], [6.618, 0.719, 10.184], [2.028, 8.861, 6.224], [1.202, 2.71, 1.41], [1.366, 5.658, 0.806], [9.785, 2.635, 4.877], [8.962, 10.311, 8.367], [1.988, 7.306, 8.249], [3.984, 0.884, 0.156], [7.013, 6.149, 8.128], [4.954, 8.896, 9.562], [4.35, 7.64, 6.756], [7.69, 1.665, 6.923], [2.319, 6.202, 5.862], [9.109, 5.538, 1.176], [6.522, 5.69, 0.192], [2.865, 3.773, 9.502], [10.081, 7.987, 7.093], [6.881, 7.125, 5.715], [5.464, 7.528, 1.79], [8.647, 3.589, 2.759], [0.326, 8.192, 4.457], [6.808, 5.469, 2.703], [3.482, 4.181, 7.02]], "Si": [[4.679, 8.493, 2.872], [0.748, 1.223, 1.673], [0.026, 6.557, 0.884], [3.338, 4.921, 5.588], [2.71, 7.476, 6.792], [6.838, 4.859, 9.12], [0.411, 8.946, 5.9], [5.264, 7.124, 5.445], [8.389, 5.17, 2.588], [5.22, 0.159, 9.562], [4.064, 4.456, 8.643], [10.309, 0.416, 9.187], [3.67, 0.763, 1.716], [9.447, 7.707, 3.354], [3.226, 2.299, 4.269], [0.498, 7.921, 8.56], [0.326, 1.284, 4.667], [7.107, 8.594, 4.871], [8.509, 0.303, 6.796], [8.303, 2.862, 4.19], [5.713, 5.885, 1.572]], "Sr": [[7.752, 0.22, 1.931], [0.197, 3.75, 9.739], [8.479, 5.406, 6.467], [2.986, 1.626, 7.392], [3.205, 7.284, 0.329]]}}, "run_times": ["a learned potential's quench at 7 K/ps in LAMMPS, 4 melts to a run, 4 runs (396 to 399 atoms): 3,921 to 5,937 s each on 4 vCPUs (AMD EPYC).", "a learned potential's quench of 6 small cells in LAMMPS (77 atoms): 370 s on 4 vCPUs (AMD EPYC).", "r²SCAN relaxation, 6 runs (75 to 82 atoms): 22 to 45 s each on 16 vCPUs (AMD EPYC, Intel Xeon).", "r²SCAN single point, 6 runs (75 to 82 atoms): 6 to 12 s each on 16 vCPUs (AMD EPYC, Intel Xeon).", "HSE06 single point, 6 runs (75 to 82 atoms): 16 to 22 s each on 16 vCPUs (AMD EPYC, Intel Xeon)."]}